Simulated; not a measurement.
{"series": "Selective deposition: each precursor on a layer of Si(nPr)(OMe)₃ [trimethoxy(propyl)silane] on TiN(111), with a full layer of O in the places of the next N, and H on one O in three", "what_changes": "the precursor", "about": "These values are gathered from the members' own records, and the series may have further members that aren't given here. A pair of members is compared in the methods that have both. The methods disagree on it if two put it in opposite orders, each by more than any stated margin, and it's otherwise too close to tell if one is within that margin. Signs are counted likewise. A percentage is null where the mean size is within the margin. Agreement between methods doesn't show that they're right.", "quantities": [{"quantity": "the whole precursor's adsorption energy on the full layer, in eV", "methods_and_checks": ["Plane-wave PAW DFT on slabs in the DFT code. Learned potentials proposed the structures, r²SCAN+rVV10 converged them, and any other method is a single point on those. Energies have no zero-point terms. Each member has the fastest of its searched reactions, by transition-state theory at 250 °C and 10 Pa, so the sort can change along the series. A product can fall back until its by-product leaves, or until a further step uses it up, which is assumed to take a second. An H atom that splits off an arriving molecule on a metal is assumed not to return. The layer is one packing in a small periodic cell, on an ideal slab, and a missing molecule repeats in every cell. A real layer has a range of gaps, and boundaries and dirt, and can spread aside to make room. A co-reactant can also change it, as by hydrolysing a silane's remaining ligands. So these numbers don't say whether a real film grows. No barrier in a layer has been checked against a measurement. Forty cases on layers were searched again, from another seed and with twice the effort. In r²SCAN+rVV10, 76 bound states moved by 0.06 eV on average (5% of the binding), and three were lower by 0.2 to 0.9 eV. 126 reactions' tops moved by 0.15 eV (13% of their mean distance from the gas's level): 12 were lower by 0.2 to 1.3 eV, and 14 higher by 0.2 to 1.0. So the fastest rate at 250 °C moved over a hundredfold on 17 of 75 faces. Both searches share their potentials and their rules for sites, and can miss the same path. These are calculated steps on ideal slabs, and no forecast of whether or where a film grows, even where the methods agree. A rule that we built on such steps called 22 of 50 published cases of selective deposition rightly (44%), where always saying “no selectivity” gets 25. Our oxidised TiN ends in a closed, ordered layer, in which each O is bonded to three Ti, with no terminal OH or open Ti. In r²SCAN+rVV10 at 250 °C, eight inhibitors reacted 3 to 26 decades more slowly on it than on our amorphous TiO₂, so a real, disordered oxide on TiN may be far more reactive."], "members": [{"member": "Hf(NMe₂)₄ [tetrakis(dimethylamido)hafnium]", "r²SCAN+rVV10": -0.99, "rev-vdW-DF2": -0.8, "optB88-vdW": -1.22}, {"member": "HfCl₄ [hafnium tetrachloride]", "r²SCAN+rVV10": -0.62, "rev-vdW-DF2": -0.49, "optB88-vdW": -0.76}, {"member": "MoO₂Cl₂ [dichlorodioxomolybdenum]", "note": "It's held by a transfer of charge, with no bond, and so this depends on its coverage.", "r²SCAN+rVV10": -0.92, "rev-vdW-DF2": -0.66, "optB88-vdW": -0.94}, {"member": "Ru(EtCp)₂ [bis(ethylcyclopentadienyl)ruthenium]", "r²SCAN+rVV10": -0.84, "rev-vdW-DF2": -0.69, "optB88-vdW": -1.03}, {"member": "Ru(tmm)(CO)₃ [tricarbonyl(trimethylenemethane)ruthenium]", "r²SCAN+rVV10": -0.64, "rev-vdW-DF2": -0.5, "optB88-vdW": -0.78}]}, {"quantity": "the energy of the fastest reaction's top on the full layer, from the reactants, in eV", "methods_and_checks": ["Plane-wave PAW DFT on slabs in the DFT code. Learned potentials proposed the structures, r²SCAN+rVV10 converged them, and any other method is a single point on those. Energies have no zero-point terms. Each member has the fastest of its searched reactions, by transition-state theory at 250 °C and 10 Pa, so the sort can change along the series. A product can fall back until its by-product leaves, or until a further step uses it up, which is assumed to take a second. An H atom that splits off an arriving molecule on a metal is assumed not to return. The layer is one packing in a small periodic cell, on an ideal slab, and a missing molecule repeats in every cell. A real layer has a range of gaps, and boundaries and dirt, and can spread aside to make room. A co-reactant can also change it, as by hydrolysing a silane's remaining ligands. So these numbers don't say whether a real film grows. No barrier in a layer has been checked against a measurement. Forty cases on layers were searched again, from another seed and with twice the effort. In r²SCAN+rVV10, 76 bound states moved by 0.06 eV on average (5% of the binding), and three were lower by 0.2 to 0.9 eV. 126 reactions' tops moved by 0.15 eV (13% of their mean distance from the gas's level): 12 were lower by 0.2 to 1.3 eV, and 14 higher by 0.2 to 1.0. So the fastest rate at 250 °C moved over a hundredfold on 17 of 75 faces. Both searches share their potentials and their rules for sites, and can miss the same path. These are calculated steps on ideal slabs, and no forecast of whether or where a film grows, even where the methods agree. A rule that we built on such steps called 22 of 50 published cases of selective deposition rightly (44%), where always saying “no selectivity” gets 25. Our oxidised TiN ends in a closed, ordered layer, in which each O is bonded to three Ti, with no terminal OH or open Ti. In r²SCAN+rVV10 at 250 °C, eight inhibitors reacted 3 to 26 decades more slowly on it than on our amorphous TiO₂, so a real, disordered oxide on TiN may be far more reactive."], "members": [{"member": "Hf(NMe₂)₄ [tetrakis(dimethylamido)hafnium]", "note": "O–H* + Hf(NMe₂)₄ → O–Hf(NMe₂)₃* + HNMe₂. Somewhere on its path other bonds changed too, or an inhibitor was pushed up.", "r²SCAN+rVV10": 1.52, "rev-vdW-DF2": 1.87, "optB88-vdW": 1.34}, {"member": "HfCl₄ [hafnium tetrachloride]", "note": "O–H* + HfCl₄ → O–HfCl₃* + HCl. Somewhere on its path other bonds changed too, or an inhibitor was pushed up.", "r²SCAN+rVV10": 0.04, "rev-vdW-DF2": 0.37, "optB88-vdW": 0.1}, {"member": "MoO₂Cl₂ [dichlorodioxomolybdenum]", "note": "O–H* + MoO₂Cl₂ → O–MoO₂Cl* + HCl. Its top is a constrained structure, and no saddle. Somewhere on its path other bonds changed too, or an inhibitor was pushed up. Its products apart lie higher still.", "r²SCAN+rVV10": -0.59, "rev-vdW-DF2": -0.01, "optB88-vdW": -0.28}, {"member": "Ru(EtCp)₂ [bis(ethylcyclopentadienyl)ruthenium]", "note": "O–H* + Ru(EtCp)₂ → O–Ru(EtCp)* + EtCpH.", "r²SCAN+rVV10": 1.94, "rev-vdW-DF2": 2.14, "optB88-vdW": 1.58}, {"member": "Ru(tmm)(CO)₃ [tricarbonyl(trimethylenemethane)ruthenium]", "note": "[C₅H₁₃O₂Si]* + Ru(tmm)(CO)₃ → [C₅H₁₃O₂Si]Ru(tmm)(CO)₂* + CO, where the inhibitor's group is in square brackets.", "r²SCAN+rVV10": 1.49, "rev-vdW-DF2": 1.59, "optB88-vdW": 1.22}]}, {"quantity": "the whole precursor's adsorption energy on the layer with one molecule missing, in eV", "methods_and_checks": ["Plane-wave PAW DFT on slabs in the DFT code. Learned potentials proposed the structures, r²SCAN+rVV10 converged them, and any other method is a single point on those. Energies have no zero-point terms. Each member has the fastest of its searched reactions, by transition-state theory at 250 °C and 10 Pa, so the sort can change along the series. A product can fall back until its by-product leaves, or until a further step uses it up, which is assumed to take a second. An H atom that splits off an arriving molecule on a metal is assumed not to return. The layer is one packing in a small periodic cell, on an ideal slab, and a missing molecule repeats in every cell. A real layer has a range of gaps, and boundaries and dirt, and can spread aside to make room. A co-reactant can also change it, as by hydrolysing a silane's remaining ligands. So these numbers don't say whether a real film grows. No barrier in a layer has been checked against a measurement. Forty cases on layers were searched again, from another seed and with twice the effort. In r²SCAN+rVV10, 76 bound states moved by 0.06 eV on average (5% of the binding), and three were lower by 0.2 to 0.9 eV. 126 reactions' tops moved by 0.15 eV (13% of their mean distance from the gas's level): 12 were lower by 0.2 to 1.3 eV, and 14 higher by 0.2 to 1.0. So the fastest rate at 250 °C moved over a hundredfold on 17 of 75 faces. Both searches share their potentials and their rules for sites, and can miss the same path. These are calculated steps on ideal slabs, and no forecast of whether or where a film grows, even where the methods agree. A rule that we built on such steps called 22 of 50 published cases of selective deposition rightly (44%), where always saying “no selectivity” gets 25. Our oxidised TiN ends in a closed, ordered layer, in which each O is bonded to three Ti, with no terminal OH or open Ti. In r²SCAN+rVV10 at 250 °C, eight inhibitors reacted 3 to 26 decades more slowly on it than on our amorphous TiO₂, so a real, disordered oxide on TiN may be far more reactive."], "members": [{"member": "Hf(NMe₂)₄ [tetrakis(dimethylamido)hafnium]", "r²SCAN+rVV10": -1.02, "rev-vdW-DF2": -0.9, "optB88-vdW": -1.3}, {"member": "HfCl₄ [hafnium tetrachloride]", "r²SCAN+rVV10": -1.57, "rev-vdW-DF2": -1.3, "optB88-vdW": -1.59}, {"member": "MoO₂Cl₂ [dichlorodioxomolybdenum]", "note": "No sound bound state of the whole precursor was found."}, {"member": "Ru(EtCp)₂ [bis(ethylcyclopentadienyl)ruthenium]", "r²SCAN+rVV10": -1.45, "rev-vdW-DF2": -1.31, "optB88-vdW": -1.73}, {"member": "Ru(tmm)(CO)₃ [tricarbonyl(trimethylenemethane)ruthenium]", "r²SCAN+rVV10": -0.83, "rev-vdW-DF2": -0.68, "optB88-vdW": -0.99}]}, {"quantity": "the energy of the fastest reaction's top on the layer with one molecule missing, from the reactants, in eV", "methods_and_checks": ["Plane-wave PAW DFT on slabs in the DFT code. Learned potentials proposed the structures, r²SCAN+rVV10 converged them, and any other method is a single point on those. Energies have no zero-point terms. Each member has the fastest of its searched reactions, by transition-state theory at 250 °C and 10 Pa, so the sort can change along the series. A product can fall back until its by-product leaves, or until a further step uses it up, which is assumed to take a second. An H atom that splits off an arriving molecule on a metal is assumed not to return. The layer is one packing in a small periodic cell, on an ideal slab, and a missing molecule repeats in every cell. A real layer has a range of gaps, and boundaries and dirt, and can spread aside to make room. A co-reactant can also change it, as by hydrolysing a silane's remaining ligands. So these numbers don't say whether a real film grows. No barrier in a layer has been checked against a measurement. Forty cases on layers were searched again, from another seed and with twice the effort. In r²SCAN+rVV10, 76 bound states moved by 0.06 eV on average (5% of the binding), and three were lower by 0.2 to 0.9 eV. 126 reactions' tops moved by 0.15 eV (13% of their mean distance from the gas's level): 12 were lower by 0.2 to 1.3 eV, and 14 higher by 0.2 to 1.0. So the fastest rate at 250 °C moved over a hundredfold on 17 of 75 faces. Both searches share their potentials and their rules for sites, and can miss the same path. These are calculated steps on ideal slabs, and no forecast of whether or where a film grows, even where the methods agree. A rule that we built on such steps called 22 of 50 published cases of selective deposition rightly (44%), where always saying “no selectivity” gets 25. Our oxidised TiN ends in a closed, ordered layer, in which each O is bonded to three Ti, with no terminal OH or open Ti. In r²SCAN+rVV10 at 250 °C, eight inhibitors reacted 3 to 26 decades more slowly on it than on our amorphous TiO₂, so a real, disordered oxide on TiN may be far more reactive."], "members": [{"member": "Hf(NMe₂)₄ [tetrakis(dimethylamido)hafnium]", "note": "O–H* + Hf(NMe₂)₄ → O–Hf(NMe₂)₃* + HNMe₂, where the product has changes beyond this equation (with the last product in the gas, 1 more N–H bond formed with the surface's H). It's taken to have no barrier, which DFT didn't test. Somewhere on its path other bonds changed too, or an inhibitor was pushed up."}, {"member": "HfCl₄ [hafnium tetrachloride]", "note": "O–H* + HfCl₄ → O–HfCl₃* + HCl.", "r²SCAN+rVV10": -0.93, "rev-vdW-DF2": -0.73, "optB88-vdW": -1.02}, {"member": "MoO₂Cl₂ [dichlorodioxomolybdenum]", "note": "O–H* + MoO₂Cl₂ → O–MoO₂Cl* + HCl. Its top is a constrained structure, and no saddle. Its products apart lie higher still.", "r²SCAN+rVV10": -0.95, "rev-vdW-DF2": -0.52, "optB88-vdW": -0.73}, {"member": "Ru(tmm)(CO)₃ [tricarbonyl(trimethylenemethane)ruthenium]", "note": "O–H* + Ru(tmm)(CO)₃ → O–Ru(CO)₃(tmm·H)*. Its top is a constrained structure, and no saddle.", "r²SCAN+rVV10": -0.39, "rev-vdW-DF2": -0.22, "optB88-vdW": -0.66}]}]}